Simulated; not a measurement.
{"material": "Fm-3m Pt(110) on P-43m Cu₃TaTe₄(110)", "family": "metals on semiconductors and insulators", "design": {"substrate": "Cu3TaTe4", "film": "Pt", "fit": 1}, "method": "One abrupt interface between two stoichiometric slabs in vacuum, at 0 K, with the film strained to the substrate. Indices are on the axes of each space group's standard setting. Each crystal was relaxed beforehand in r²SCAN+rVV10 in VASP. The learned potential PET-MAD ranked its faces and endings, and with D3 chose the arrangement, and but for magnetic metals and some other magnets set the film's thinning and inner displacements and each slab's far face, which DFT holds as they are. r²SCAN+rVV10 in our DFT code (PAW, 480 eV, dipole correction) relaxed up to 6 Å on each side of the interface, and the same atoms of each slab alone, for up to three pairs of endings. The values are those of the pair with the highest work of separation less the cost of its two cuts, which is the potential's less what the bare slabs gain in DFT. Band edges are those of the unstrained bulk crystals in HSE06, plus any spin–orbit shift from r²SCAN in VASP, lined up by the atoms' potentials in each slab's middle, and followed to the interface along any field there.", "check_against_measurements": {"summary": "The barriers were compared with published measurements on 249 pairs, whatever face was measured and with a pair's two barriers related by its measured gap, and were 0.45 eV off for electrons and 0.53 for holes (root mean square), with the largest misses on wide gaps. Their differences between two substrates under one metal beat predicting none, though for electrons only narrowly without the gaps of over 5 eV, but those between two metals on one substrate didn't: they were 0.44 eV off against 0.38, though 70% of those measured at 0.2 eV or more had the right sign. The works were compared with those of 62 pairs, mostly from liquid drops on ceramics or glass and then raised by 28% (the median by which the solid metals' calculated surface energies exceed their liquids' measured surface tensions), and were 0.76 J/m² too high on average, most of all on nitrides, SiC and diamond, and their differences were worse than predicting none (1.04 against 0.54 J/m²). The dipole is unchecked. Where two metals' barriers were calculated to differ by 0.65 eV or more, the measured difference was typically a third of that, so a ranking of metals is the calculation's, and may not hold in real contacts. The 25 electron barriers that were calculated at 0.6 eV or less, with 1.5 eV or more for holes, were 0.5 eV too low on average. About a fifth of the library was added after this comparison: most of its magnets, ordered alloys and semimetals, every crystal of over 24 atoms, and those with Pr, Nd or a noble gas. Eleven electron barriers with those metals, seven of them Cr's, were then 0.77 eV off, or 0.43 without Cr on BN, which was 2.2 eV too low. Three more were stopped unfinished.", "properties": {"electron barrier": {"bar": "missed, with an error in a change of substrate of 0.63 eV, against a bar of 0.40 and 1.31 for predicting no change", "least_change_taken_as_resolved": "0.65 eV"}, "hole barrier": {"bar": "missed, with an error in a change of substrate of 0.80 eV, against a bar of 0.40 and 1.71 for predicting no change", "least_change_taken_as_resolved": "0.8 eV"}}, "failed": {"a barrier's change between two metals on one substrate": "an error of 0.44 eV, against a bar of 0.40 and 0.38 for predicting no change", "work of separation": "an error in a change of 1.04 J/m², against a bar of 0.45 and 0.54 for predicting no change"}}, "known_limit": "Against measurements of liquid metals on crystals with a gap, this method's works of separation did worse than predicting no change. They are those of ideal, clean faces, and can be many times the measured ones, above all on diamond, SiC and nitrides.", "warnings": ["Nothing tests how far the two crystals would react in time, or whether this interface could be grown. Other faces, endings or oxygen contents can give very different values."], "caution": "Some of these results are doubtful; see the notes after them.", "substrate": {"formula": "Cu3TaTe4", "space_group": "P-43m", "lattice_lengths_A": [5.907, 5.907, 5.907], "face": "(110)", "cells_in_the_ending": 1, "outer_planes_before_relaxing": "CuTe, CuTaTe₂ at 2.2 Å (the cut goes through a plane of Cu₂Te₂, and leaves it partly filled, with CuTe)", "on_the_relaxed_bare_face": "each element's outermost atom lies at a depth of 0.0 Å for Te, 2.1 Å for Ta and 2.1 Å for Cu", "hse06_gap_eV": 1.63, "r2scan_rvv10_gap_without_spin_orbit_coupling_eV": 1.26, "spin_orbit_coupling_included": true, "bare_ionisation_energy_eV": 6.05, "bare_electron_affinity_eV": 4.42}, "film": {"formula": "Pt", "space_group": "Fm-3m", "lattice_lengths_A": [3.935, 3.935, 3.935], "face": "(110)", "cells_in_the_ending": 1, "outer_planes_before_relaxing": "Pt, Pt at 1.4 Å, Pt at 2.8 Å", "note": "The lattice lengths are the unstrained crystal's, and the bare levels the strained film's.", "bare_work_function_eV": 5.44}, "fit": "9 cells of Pt(110) on 2 of Cu₃TaTe₄(110), with [1-1-4] along [1-10], in 98.7 Å² and 177 atoms; the film is strained by +0.1% and +0.1% in the plane and +0.2% along its normal", "values": {"electron_barrier_eV": 0.71, "hole_barrier_eV": 0.92, "work_of_separation_J_per_m2": 2.57, "shortest_distance_across_A": 2.48, "interface_dipole_eV": 0.31}, "standard_errors": {}, "definitions": {"electron_barrier_eV": "The substrate's conduction edge less the Fermi level.", "hole_barrier_eV": "The Fermi level less the substrate's valence edge.", "work_of_separation_J_per_m2": "The energy to part the interface into two relaxed slabs, with the film still strained.", "shortest_distance_across_A": "The shortest distance between an atom of the substrate and one of the film.", "interface_dipole_eV": "How far joining raises the film's levels against the substrate's, from where a common vacuum level puts them."}, "search": ["the learned potential PET-MAD, with D3's dispersion, relaxed 32 placings, and has a work of separation of 2.64 J/m² for this one", "Cu₃TaTe₄ ends, before relaxing and in one cell of its face, in CuTe, CuTaTe₂ at 2.2 Å (the cut goes through a plane of Cu₂Te₂, and leaves it partly filled, with CuTe)"], "other_endings": [], "bonding": "shortest distance across 2.48 Å (Pt–Ta, the film's atom first); contacts within 1.17 times their covalent radii and 0.7 Å of both atoms' shortest: Pt–Ta 7.1 per nm² at 2.48–2.75 Å, Pt–Cu 17.2 per nm² at 2.51–2.71 Å, Pt–Te 15.2 per nm² at 2.53–2.98 Å", "structure": {"cell_A": [[0.0, 8.354, 0.0], [-11.815, 0.0, 0.0], [0.0, 0.0, 50.4]], "symbols": "Te Cu Cu Ta Te Te Te Cu Cu Te Cu Ta Te Te Te Cu Cu Te Cu Ta Te Te Te Cu Cu Te Cu Ta Te Te Te Cu Cu Te Cu Ta Te Te Te Cu Cu Te Cu Ta Te Te Cu Te Te Cu Cu Ta Te Te Te Cu Cu Te Cu Ta Te Te Te Cu Cu Te Cu Ta Te Te Te Cu Cu Te Cu Ta Te Te Te Cu Cu Te Cu Ta Te Te Te Cu Cu Te Cu Ta Te Te Cu Te Pt Pt Pt Pt Pt Pt Pt Pt Pt Pt Pt Pt Pt Pt Pt Pt Pt Pt Pt Pt Pt Pt Pt Pt Pt Pt Pt Pt Pt Pt Pt Pt Pt Pt Pt Pt Pt Pt Pt Pt Pt Pt Pt Pt Pt Pt Pt Pt Pt Pt Pt Pt Pt Pt Pt Pt Pt Pt Pt Pt Pt Pt Pt Pt Pt Pt Pt Pt Pt Pt Pt Pt Pt Pt Pt Pt Pt Pt Pt Pt Pt", "substrate_atoms": 96, "positions_from_the_learned_potential_A": [[-1.4, 0.06, 6.95], [-2.77, 2.04, 7.48], [-5.9, 8.35, 9.14], [-2.95, 8.34, 9.14], [-4.53, 2.21, 9.23], [-4.45, 6.2, 9.08], [-1.43, 4.18, 11.17], [-2.99, 6.25, 11.22], [-2.93, 2.08, 11.26], [-1.42, 8.33, 11.31], [-5.91, 4.18, 13.33], [-2.95, 4.18, 13.33], [-4.48, 6.34, 13.33], [-4.48, 2.01, 13.33], [-1.42, 0.0, 15.34], [-2.95, 2.09, 15.42], [-2.95, 6.27, 15.42], [-1.42, 4.18, 15.49], [-5.91, 0.0, 17.51], [-2.95, 0.0, 17.51], [-4.48, 2.16, 17.51], [-4.48, 6.19, 17.51], [-1.42, 4.18, 19.52], [-2.95, 6.27, 19.59], [-2.95, 2.09, 19.59], [-1.42, 0.0, 19.67], [-5.91, 4.18, 21.68], [-2.95, 4.18, 21.68], [-4.48, 6.34, 21.68], [-4.48, 2.01, 21.68], [-1.42, 0.0, 23.7], [-2.95, 2.09, 23.77], [-2.95, 6.27, 23.77], [-1.42, 4.18, 23.85], [-5.91, 0.0, 25.86], [-2.95, 0.0, 25.86], [-4.48, 2.16, 25.86], [-4.48, 6.19, 25.86], [-1.63, 4.17, 28.67], [-2.95, 6.3, 28.01], [-2.83, 2.1, 27.78], [-1.38, 0.02, 27.99], [-6.19, 4.69, 30.26], [-3.14, 4.78, 31.02], [-4.7, 6.79, 29.86], [-4.61, 2.73, 29.64], [-4.44, 1.07, 31.41], [-1.77, 0.24, 31.28], [-7.31, 0.06, 6.95], [-8.68, 2.04, 7.48], [-11.8, 8.35, 9.14], [-8.86, 8.34, 9.14], [-10.43, 2.21, 9.23], [-10.35, 6.2, 9.08], [-7.33, 4.18, 11.17], [-8.9, 6.25, 11.22], [-8.84, 2.08, 11.26], [-7.33, 8.33, 11.31], [0.0, 4.18, 13.33], [-8.86, 4.18, 13.33], [-10.39, 6.34, 13.33], [-10.39, 2.01, 13.33], [-7.33, 0.0, 15.34], [-8.86, 2.09, 15.42], [-8.86, 6.27, 15.42], [-7.33, 4.18, 15.49], [0.0, 0.0, 17.51], [-8.86, 0.0, 17.51], [-10.39, 2.16, 17.51], [-10.39, 6.19, 17.51], [-7.33, 4.18, 19.52], [-8.86, 6.27, 19.59], [-8.86, 2.09, 19.59], [-7.33, 0.0, 19.67], [0.0, 4.18, 21.68], [-8.86, 4.18, 21.68], [-10.39, 6.34, 21.68], [-10.39, 2.01, 21.68], [-7.33, 0.0, 23.7], [-8.86, 2.09, 23.77], [-8.86, 6.27, 23.77], [-7.33, 4.18, 23.85], [0.0, 0.0, 25.86], [-8.86, 0.0, 25.86], [-10.39, 2.16, 25.86], [-10.39, 6.19, 25.86], [-7.4, 4.25, 28.02], [-8.88, 6.31, 27.94], [-8.83, 2.14, 27.93], [-7.34, 0.05, 28.03], [-0.44, 3.82, 31.04], [-8.96, 4.11, 30.25], [-10.86, 5.93, 29.55], [-10.28, 1.78, 30.09], [-10.97, 7.68, 31.37], [-8.0, 6.97, 31.23], [-2.43, 2.58, 43.45], [-3.09, 4.9, 42.27], [-5.06, 3.5, 40.77], [-3.09, 4.89, 39.39], [-2.44, 2.57, 38.03], [-3.09, 4.9, 36.63], [-2.42, 2.6, 35.26], [-3.09, 4.86, 33.75], [-2.44, 2.59, 32.39], [-5.05, 3.5, 43.45], [-5.71, 5.83, 42.27], [-7.68, 4.43, 40.77], [-5.72, 5.82, 39.39], [-5.06, 3.5, 38.03], [-5.73, 5.81, 36.62], [-5.07, 3.55, 35.2], [-5.72, 5.8, 33.79], [-5.07, 3.49, 32.34], [-3.74, 7.22, 43.45], [-4.4, 1.18, 42.27], [-6.37, 8.14, 40.77], [-4.4, 1.18, 39.39], [-3.75, 7.21, 38.03], [-4.4, 1.2, 36.65], [-3.76, 7.18, 35.21], [-4.4, 1.22, 33.95], [-3.79, 7.11, 32.34], [-7.68, 4.43, 43.45], [-8.34, 6.75, 42.27], [-10.31, 5.36, 40.77], [-8.34, 6.75, 39.39], [-7.69, 4.43, 38.03], [-8.36, 6.74, 36.59], [-7.7, 4.43, 35.2], [-8.38, 6.77, 33.83], [-7.65, 4.37, 32.36], [-6.37, 8.15, 43.45], [-7.03, 2.11, 42.27], [-9.0, 0.72, 40.77], [-7.03, 2.11, 39.39], [-6.38, 8.14, 38.03], [-7.04, 2.13, 36.62], [-6.38, 8.15, 35.3], [-7.05, 2.15, 33.8], [-6.29, 8.21, 32.6], [-10.3, 5.36, 43.45], [-10.96, 7.68, 42.27], [-1.12, 6.29, 40.77], [-10.97, 7.68, 39.39], [-10.31, 5.36, 38.03], [-10.97, 7.67, 36.63], [-10.32, 5.33, 35.17], [-10.99, 7.65, 33.91], [-10.34, 5.29, 32.27], [-8.99, 0.72, 43.45], [-9.65, 3.04, 42.27], [-11.62, 1.65, 40.77], [-9.66, 3.04, 39.39], [-9.0, 0.72, 38.03], [-9.65, 3.05, 36.61], [-9.0, 0.75, 35.21], [-9.65, 3.05, 33.74], [-8.99, 0.83, 32.3], [-1.11, 6.29, 43.45], [-1.77, 0.26, 42.27], [-3.75, 7.22, 40.77], [-1.78, 0.25, 39.39], [-1.12, 6.29, 38.03], [-1.78, 0.24, 36.62], [-1.14, 6.23, 35.23], [-1.79, 0.2, 33.92], [-1.17, 6.15, 32.27], [-11.62, 1.65, 43.45], [-0.46, 3.97, 42.27], [-2.43, 2.58, 40.77], [-0.47, 3.97, 39.39], [-11.63, 1.64, 38.03], [-0.45, 3.97, 36.62], [-11.61, 1.66, 35.24], [-0.45, 3.96, 33.78], [-11.63, 1.64, 32.45]], "relaxed_positions_A": [[-1.4, 0.06, 6.95], [-2.77, 2.04, 7.48], [-5.9, 8.35, 9.14], [-2.95, 8.34, 9.14], [-4.53, 2.21, 9.23], [-4.45, 6.2, 9.08], [-1.43, 4.18, 11.17], [-2.99, 6.25, 11.22], [-2.93, 2.08, 11.26], [-1.42, 8.33, 11.31], [-5.91, 4.18, 13.33], [-2.95, 4.18, 13.33], [-4.48, 6.34, 13.33], [-4.48, 2.01, 13.33], [-1.42, 0.0, 15.34], [-2.95, 2.09, 15.42], [-2.95, 6.27, 15.42], [-1.42, 4.18, 15.49], [-5.91, 0.0, 17.51], [-2.95, 0.0, 17.51], [-4.48, 2.16, 17.51], [-4.48, 6.19, 17.51], [-1.42, 4.18, 19.52], [-2.95, 6.27, 19.59], [-2.95, 2.09, 19.59], [-1.42, 0.0, 19.67], [-5.91, 4.18, 21.68], [-2.95, 4.18, 21.68], [-4.48, 6.34, 21.68], [-4.48, 2.01, 21.68], [-1.42, 0.0, 23.7], [-2.95, 2.09, 23.77], [-2.95, 6.27, 23.77], [-1.42, 4.18, 23.85], [-5.91, 0.0, 25.86], [-2.95, 0.0, 25.86], [-4.48, 2.16, 25.86], [-4.48, 6.19, 25.86], [-1.64, 4.19, 28.64], [-2.97, 6.32, 28.02], [-2.8, 2.09, 27.75], [-1.38, 0.01, 27.98], [-6.16, 4.65, 30.27], [-3.15, 4.78, 31.1], [-4.72, 6.79, 29.9], [-4.52, 2.74, 29.66], [-4.49, 1.08, 31.43], [-1.78, 0.25, 31.34], [-7.31, 0.06, 6.95], [-8.68, 2.04, 7.48], [-11.8, 8.35, 9.14], [-8.86, 8.34, 9.14], [-10.43, 2.21, 9.23], [-10.35, 6.2, 9.08], [-7.33, 4.18, 11.17], [-8.9, 6.25, 11.22], [-8.84, 2.08, 11.26], [-7.33, 8.33, 11.31], [0.0, 4.18, 13.33], [-8.86, 4.18, 13.33], [-10.39, 6.34, 13.33], [-10.39, 2.01, 13.33], [-7.33, 0.0, 15.34], [-8.86, 2.09, 15.42], [-8.86, 6.27, 15.42], [-7.33, 4.18, 15.49], [0.0, 0.0, 17.51], [-8.86, 0.0, 17.51], [-10.39, 2.16, 17.51], [-10.39, 6.19, 17.51], [-7.33, 4.18, 19.52], [-8.86, 6.27, 19.59], [-8.86, 2.09, 19.59], [-7.33, 0.0, 19.67], [0.0, 4.18, 21.68], [-8.86, 4.18, 21.68], [-10.39, 6.34, 21.68], [-10.39, 2.01, 21.68], [-7.33, 0.0, 23.7], [-8.86, 2.09, 23.77], [-8.86, 6.27, 23.77], [-7.33, 4.18, 23.85], [0.0, 0.0, 25.86], [-8.86, 0.0, 25.86], [-10.39, 2.16, 25.86], [-10.39, 6.19, 25.86], [-7.39, 4.28, 28.0], [-8.88, 6.33, 27.94], [-8.8, 2.15, 27.91], [-7.33, 0.06, 28.02], [-0.52, 3.88, 31.12], [-8.94, 4.12, 30.26], [-10.9, 5.91, 29.55], [-10.22, 1.79, 30.11], [-10.95, 7.66, 31.41], [-8.05, 6.93, 31.3], [-2.44, 2.58, 43.47], [-3.1, 4.9, 42.29], [-5.07, 3.51, 40.79], [-3.1, 4.9, 39.41], [-2.45, 2.58, 38.05], [-3.1, 4.9, 36.64], [-2.43, 2.6, 35.29], [-3.1, 4.86, 33.79], [-2.48, 2.6, 32.43], [-5.06, 3.51, 43.47], [-5.72, 5.83, 42.29], [-7.7, 4.44, 40.79], [-5.73, 5.83, 39.41], [-5.07, 3.5, 38.05], [-5.74, 5.82, 36.66], [-5.07, 3.53, 35.27], [-5.74, 5.8, 33.88], [-5.11, 3.52, 32.41], [-3.75, 7.22, 43.47], [-4.41, 1.19, 42.29], [-6.38, 8.15, 40.79], [-4.42, 1.18, 39.41], [-3.76, 7.22, 38.05], [-4.41, 1.19, 36.67], [-3.76, 7.18, 35.25], [-4.41, 1.2, 33.97], [-3.83, 7.12, 32.39], [-7.69, 4.44, 43.47], [-8.35, 6.76, 42.29], [-10.32, 5.36, 40.79], [-8.35, 6.75, 39.41], [-7.7, 4.43, 38.05], [-8.38, 6.74, 36.63], [-7.71, 4.42, 35.25], [-8.4, 6.74, 33.89], [-7.68, 4.33, 32.38], [-6.38, 8.15, 43.47], [-7.04, 2.12, 42.29], [-9.01, 0.72, 40.79], [-7.04, 2.11, 39.41], [-6.39, 8.15, 38.05], [-7.04, 2.12, 36.65], [-6.39, 8.14, 35.34], [-7.06, 2.15, 33.86], [-6.32, 8.21, 32.63], [-10.31, 5.37, 43.47], [-10.97, 7.69, 42.29], [-1.13, 6.29, 40.79], [-10.98, 7.68, 39.41], [-10.32, 5.36, 38.05], [-10.98, 7.67, 36.66], [-10.33, 5.33, 35.22], [-11.01, 7.65, 33.94], [-10.33, 5.28, 32.27], [-9.0, 0.72, 43.47], [-9.66, 3.04, 42.29], [-11.63, 1.65, 40.79], [-9.67, 3.04, 39.41], [-9.01, 0.72, 38.05], [-9.66, 3.04, 36.64], [-9.02, 0.73, 35.26], [-9.67, 3.02, 33.8], [-8.99, 0.83, 32.34], [-1.13, 6.29, 43.47], [-1.79, 0.26, 42.29], [-3.76, 7.22, 40.79], [-1.79, 0.26, 39.41], [-1.14, 6.29, 38.05], [-1.79, 0.24, 36.64], [-1.14, 6.23, 35.26], [-1.79, 0.23, 33.96], [-1.18, 6.17, 32.3], [-11.63, 1.65, 43.47], [-0.47, 3.97, 42.29], [-2.44, 2.58, 40.79], [-0.48, 3.97, 39.41], [-11.64, 1.65, 38.05], [-0.46, 3.97, 36.65], [-11.63, 1.67, 35.27], [-0.45, 3.97, 33.82], [-11.63, 1.66, 32.43]], "largest_force_eV_per_A": 0.02}, "notes_on_the_results": {"warnings": ["Cu₃TaTe₄'s bare levels, and so the dipole, are those of its partly filled plane, and may be far from a real surface's. So may the line-up, where the crystals hardly bond.", "The joined cell has rearranged, moving an atom of Te in Cu₃TaTe₄ by 4.5 Å, and another search could end elsewhere.", "Alone, the slab of Cu₃TaTe₄ has rearranged, moving an atom of Cu by 4.1 Å. Its bare levels are that slab's, and the work is measured against it."]}, "run_times": ["structure search with the learned potential PET-MAD and D3 (177 atoms): 477 s on 16 vCPUs (AMD EPYC).", "r²SCAN+rVV10 potentials and edges of a bulk crystal in our DFT code (8 atoms): 8 s on 16 vCPUs (AMD EPYC).", "HSE06 band edges of a bulk crystal in our DFT code (8 atoms): 18 s on 16 vCPUs (AMD EPYC).", "r²SCAN+rVV10 relaxation of a slab in our DFT code, 3 runs (81 to 177 atoms): 139 to 1,131 s each on 16 vCPUs (Intel Xeon).", "r²SCAN+rVV10 single point of a slab in our DFT code (177 atoms): 450 s on 60 vCPUs (Intel Xeon).", "r²SCAN+rVV10 single point of a slab in our DFT code, 2 runs (81 to 96 atoms): 183 to 358 s each on 16 vCPUs (Intel Xeon)."]}